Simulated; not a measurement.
{"property": "local vibrational modes of a defect", "host": "β-Si₃N₄", "formula": "Si3N4", "defect": "Ti on a site of Si paired with an interstitial H", "symbol": "Ti_Si–H_i", "charge": "-1", "space_group_of_the_host": "P6_3/m", "series": ["Local modes of an interstitial H paired with another defect, in β-Si₃N₄", "Local modes of Ti_Si–H_i in β-Si₃N₄, by charge", "Local modes of Ti_Si–H_i(-1) across hosts"], "method": "Every value is calculated by DFT, and not measured, in the plane-wave PAW program VASP 6.6.1, and is in the meta-GGA r²SCAN unless it's under another method's name. The cell has 84 sites, on the lattice of r²SCAN in our DFT code, with one mean-value k-point, a cutoff of 500 eV and the PAW files H_GW, N_GW_new, Si and Ti_sv_GW. Its charge has a uniform background, and its forces no correction for that. Each run began with a rough one in PBEsol, from neutral atoms, whose mismatch in charge can set off a BRMIX warning there. The form and spin that it starts from were the lowest at this charge in HSE06, in a search of many sites, shapes and spins in our DFT code, on an earlier build, in which this charge is stable for some Fermi levels. That leaves out states whose carrier spreads into the host's bands. Such a search misses a lower form in about 4% of cases. r²SCAN relaxed that start, and moved the light atom (H#1) by ±0.02 Å along three axes. The other force constants began as the perfect supercell's in r²SCAN, with guessed springs for new bonds. Those that a local mode needs were then calculated, by further moves along it, until at least 95% of it lay along calculated moves. That analysis is by our own code. To compare methods, the screened hybrid HSE06 and the GGAs PBEsol and RPBE were each set to relax the defect in that cell, and to move it there along the highest of those modes, up to three (only the highest of a degenerate set), allowing for a small change in their shape. All keep that one lattice. Each method's own would change its values. There is no dispersion term, spin–orbit coupling, temperature or zero-point expansion of the lattice.", "lab_check": "For modes of H, r²SCAN passed a check against 43 measured lines, mostly stretches, in Si, Ge, III–V and II–VI compounds and oxides. Taking the anharmonic fundamental where one is given, it was 3.3% off on average and 12% at worst, and its changes between defects in one host were 15% off, with the right sign in all 61 that were over 3%. Ten of those stretches have only a harmonic value, which was 5% too high on average. With the same anharmonic shifts, HSE06 was about 4% off (mostly too high), PBEsol 6% (mostly too low) and RPBE 3%. Over both H and heavier atoms, 45 isotope shifts were 4.6% off. Most of the measured lines were read in abstracts, reviews and tables, and no mode in a gap of the host's bands was among them.", "known_error": "In 95 defects in oxides, nitrides and other crystals with wide gaps, a cell of about twice this size changed local modes by 0.5% on average and 2.6% at most, but for one that relaxed otherwise. A 2×2×2 k-mesh changed those of about 120 defects by 0.2% on average and 3% at most. Harder PAW files at 950 eV changed 115 defects' modes by 0.5% on average and 7% at most. Moving every atom changed three defects' by at most 0.2%. A mode near a band's edge can count as local in one cell and not in another, and one can be missed if it's weakly localised, above all in a gap, or if it lies mostly on a displaced neighbour. Under 1,000 cm⁻¹ HSE06's values, which come from its forces, are now and then rough. ", "definitions": "A local mode here lies outside the perfect crystal's phonon bands (over 1% above their top, or in a gap and 2.5% clear of them), and has at least 30% of its kinetic energy on the light atoms and their neighbours. The defect's other atoms may have modes of their own, which are given apart, and only where they were calculated and lie over 2% above the bands. The point group is that of the atoms within about 3 Å of the defect, to 0.05 Å. Modes that it makes degenerate are given as one, at their mean, since the cell's shape and its k-points can split them, and can lower the point group too. Wavenumbers are harmonic unless they're called anharmonic, and are for each element's commonest isotope. Whether a mode shows in infrared absorption or Raman scattering isn't calculated. A light atom's force constants and own wavenumbers are with every other atom held, along its three principal axes, and aren't lines of a spectrum. Its quartiles are those of the wavenumbers among which its kinetic energy along that axis is shared once all atoms move. Inside the host's bands these are rough, since they rest mostly on the perfect crystal's force constants, and are no sharp lines. A small v is a vacancy.", "structure_in_r²SCAN": {"shape": "One H lies between the sites, with 1 Ti at 1.73 Å, 2 Si at 1.78 Å and 3 N at 2.06 to 2.12 Å. One Ti lies on a 4-fold site of Si, with 1 H at 1.73 Å and 4 N at 1.90 to 1.98 Å. Those two atoms are 1.73 Å apart.", "point_group": "Cs", "atoms_Å": {"H#1": "0.000 0.000 0.000", "Ti#2": "-0.454 -1.673 -0.002", "Si#3": "-0.774 0.763 1.411", "Si#4": "-0.780 0.765 -1.411", "N#5": "-0.674 -0.896 1.723", "N#6": "-0.697 -0.893 -1.724", "N#7": "-1.688 1.290 0.001", "N#8": "-1.614 1.285 2.907", "N#9": "-1.609 1.302 -2.907", "N#10": "-2.013 -2.898 0.001"}, "largest_force_left_eV/Å": 0.009}, "electrons_in_r²SCAN": {"net_spin_μB": 0, "least_gap_within_one_spin_at_the_k_point_eV": 3.55, "energies_of_other_net_spins_above_it_unrelaxed_eV": {"2 μB": 3.46}}, "top_of_the_host's_phonon_bands_in_r²SCAN": "1121 cm⁻¹, from the force constants of a perfect cell of 168 sites. Those lack the long-range field of the longest longitudinal optical waves, which may lie higher, or in a gap. Without that field a gap among the optical bands can also close, and a mode in it then isn't listed.", "local_modes": [{"r²SCAN_wavenumber_cm⁻¹": 1725, "degeneracy": 1, "lies": "54% above the host's phonon bands", "motion": "It mainly stretches Ti#2–H#1.", "shares_of_its_kinetic_energy": {"H#1": 0.96}, "moves_for_a_longest_of_1": {"H#1": "-0.03 1.00 -0.09"}, "changes_of_bonds_with_those_moves": {"H#1–Ti#2": 0.97, "H#1–Si#3": -0.36, "H#1–Si#4": -0.51, "H#1–N#5": 0.51, "H#1–N#6": 0.35, "H#1–N#7": -0.66}, "direction_of_H#1's_move": "85° from the c axis", "isotopes_in_r²SCAN": [{"change": "D in place of H at H#1", "wavenumber_cm⁻¹": 1259, "shift_cm⁻¹": -465.9, "ratio_of_H's_to_D's": 1.37}], "by_method_cm⁻¹": {"r²SCAN": 1725, "HSE06": 1736, "PBEsol": 1688, "RPBE": 1698}, "methods'_range_as_%_of_their_mean": 2.9}, {"r²SCAN_wavenumber_cm⁻¹": 1649, "degeneracy": 1, "lies": "47% above the host's phonon bands", "shares_of_its_kinetic_energy": {"H#1": 0.94, "N#5": 0.03, "N#6": 0.03}, "moves_for_a_longest_of_1": {"H#1": "-0.01 0.09 1.00"}, "changes_of_bonds_with_those_moves": {"H#1–Si#3": -0.83, "H#1–Si#4": 0.74, "H#1–N#5": -0.84, "H#1–N#6": 0.91}, "direction_of_H#1's_move": "5° from the c axis", "isotopes_in_r²SCAN": [{"change": "D in place of H at H#1", "no_value": "It then mixes with other modes, or no longer counts as local."}], "by_method_cm⁻¹": {"r²SCAN": 1649, "HSE06": 1646, "PBEsol": 1612, "RPBE": 1614}, "methods'_range_as_%_of_their_mean": 2.3}, {"r²SCAN_wavenumber_cm⁻¹": 1378, "degeneracy": 1, "lies": "23% above the host's phonon bands", "shares_of_its_kinetic_energy": {"H#1": 0.93, "N#7": 0.04}, "moves_for_a_longest_of_1": {"H#1": "1.00 0.05 0.01", "N#7": "-0.04 0.03 0.00"}, "changes_of_bonds_with_those_moves": {"H#1–Ti#2": 0.31, "H#1–Si#3": 0.42, "H#1–Si#4": 0.43, "H#1–N#5": 0.36, "H#1–N#6": 0.39, "H#1–N#7": 0.82}, "direction_of_H#1's_move": "89° from the c axis", "isotopes_in_r²SCAN": [{"change": "D in place of H at H#1", "no_value": "It then mixes with other modes, or no longer counts as local."}, {"change": "¹⁵N in place of ¹⁴N at N#7", "wavenumber_cm⁻¹": 1376, "shift_cm⁻¹": -1.7}], "by_method_cm⁻¹": {"r²SCAN": 1378, "HSE06": 1370, "PBEsol": 1340, "RPBE": 1357}, "methods'_range_as_%_of_their_mean": 2.8}, {"r²SCAN_wavenumber_cm⁻¹": 1187, "degeneracy": 1, "lies": "6% above the host's phonon bands, but so near them that the longest longitudinal optical waves, which the cell lacks, may reach it", "motion": "It's mostly a motion of other atoms, with under a tenth of its kinetic energy on H#1.", "shares_of_its_kinetic_energy": {"N#6": 0.38, "N#5": 0.36, "Si#4": 0.03, "Si#3": 0.03}, "moves_for_a_longest_of_1": {"H#1": "-0.59 0.06 0.00", "Si#3": "-0.01 0.17 -0.08", "Si#4": "-0.02 0.18 0.08", "N#5": "0.02 -0.75 0.63", "N#6": "0.02 -0.77 -0.64", "N#7": "0.05 -0.02 0.01", "N#8": "-0.04 0.02 0.08", "N#9": "0.01 -0.01 -0.09", "N#10": "-0.06 -0.05 -0.01"}, "changes_of_bonds_with_those_moves": {"H#1–Ti#2": -0.14, "H#1–Si#3": -0.26, "H#1–Si#4": -0.26, "H#1–N#5": 0.68, "H#1–N#6": 0.68, "H#1–N#7": -0.55}}, {"r²SCAN_wavenumber_cm⁻¹": 1148, "degeneracy": 1, "lies": "2% above the host's phonon bands, but so near them that the longest longitudinal optical waves, which the cell lacks, may reach it", "motion": "It's mostly a motion of other atoms, with under a tenth of its kinetic energy on H#1.", "shares_of_its_kinetic_energy": {"N#6": 0.29, "N#5": 0.29, "Si#3": 0.04, "H#1": 0.03, "Si#4": 0.03}, "moves_for_a_longest_of_1": {"H#1": "0.09 0.00 1.00", "Ti#2": "0.00 0.00 -0.06", "Si#3": "-0.03 0.19 -0.03", "Si#4": "-0.02 -0.19 -0.02", "N#5": "0.05 -0.62 0.50", "N#6": "-0.04 0.63 0.50", "N#7": "0.08 -0.04 -0.01", "N#8": "0.12 -0.08 0.05", "N#10": "-0.01 0.00 0.14"}, "changes_of_bonds_with_those_moves": {"H#1–Si#3": -0.67, "H#1–Si#4": 0.77, "H#1–N#5": -0.13, "H#1–N#6": 0.19}, "isotopes_in_r²SCAN": [{"change": "D in place of H at H#1", "no_value": "It then mixes with other modes, or no longer counts as local."}]}, {"r²SCAN_wavenumber_cm⁻¹": 801, "degeneracy": 1, "lies": "in the gap between the host's phonon bands, from 735 to 854 cm⁻¹", "motion": "It's mostly a motion of other atoms, with under a tenth of its kinetic energy on H#1.", "shares_of_its_kinetic_energy": {"N#7": 0.4, "N#8": 0.12, "N#9": 0.1, "Si#3": 0.09, "Si#4": 0.09, "N#6": 0.04}, "moves_for_a_longest_of_1": {"H#1": "0.03 -0.05 -0.20", "Ti#2": "0.04 -0.02 0.04", "Si#3": "-0.08 0.10 -0.31", "Si#4": "0.07 -0.14 -0.29", "N#5": "0.02 -0.09 -0.19", "N#6": "-0.02 0.16 -0.27", "N#7": "0.03 0.00 1.00", "N#8": "-0.07 0.04 0.53", "N#9": "0.03 -0.04 0.49", "N#10": "-0.13 -0.09 0.00"}, "isotopes_in_r²SCAN": [{"change": "¹⁵N in place of ¹⁴N at N#7", "wavenumber_cm⁻¹": 790, "shift_cm⁻¹": -11.5}]}, {"r²SCAN_wavenumber_cm⁻¹": 785, "degeneracy": 1, "lies": "in the gap between the host's phonon bands, from 735 to 854 cm⁻¹", "motion": "It's mostly a motion of other atoms, with under a tenth of its kinetic energy on H#1.", "shares_of_its_kinetic_energy": {"N#6": 0.19, "N#5": 0.16, "N#10": 0.14, "N#9": 0.06, "N#8": 0.05, "Si#4": 0.04, "Si#3": 0.04, "Ti#2": 0.03}, "moves_for_a_longest_of_1": {"H#1": "-0.05 -0.25 0.00", "Ti#2": "0.07 -0.19 0.01", "Si#3": "0.10 -0.30 -0.02", "Si#4": "0.09 -0.32 0.07", "N#5": "-0.11 0.57 0.71", "N#6": "-0.12 0.63 -0.76", "N#7": "0.09 0.03 -0.10", "N#8": "-0.24 0.02 0.43", "N#9": "-0.24 0.02 -0.50", "N#10": "0.70 0.46 -0.01"}, "changes_of_bonds_with_those_moves": {"H#1–Si#3": -0.1, "H#1–Si#4": -0.15, "H#1–N#5": 0.26, "H#1–N#6": 0.28}}, {"r²SCAN_wavenumber_cm⁻¹": 762, "degeneracy": 1, "lies": "in the gap between the host's phonon bands, from 735 to 854 cm⁻¹, but so near them that the longest longitudinal optical waves, which the cell lacks, may reach it", "motion": "It's mostly a motion of other atoms, with under a tenth of its kinetic energy on H#1.", "shares_of_its_kinetic_energy": {"N#5": 0.29, "N#6": 0.25, "Ti#2": 0.07, "N#8": 0.05, "N#9": 0.05, "Si#3": 0.04, "Si#4": 0.04}, "moves_for_a_longest_of_1": {"H#1": "0.01 0.01 -0.25", "Ti#2": "-0.01 0.02 0.26", "Si#3": "0.03 0.24 0.08", "Si#4": "-0.03 -0.24 0.07", "N#5": "0.06 -0.63 -0.78", "N#6": "-0.05 0.57 -0.72", "N#7": "0.00 0.01 -0.12", "N#8": "0.26 0.00 -0.33", "N#9": "-0.23 0.01 -0.33"}, "changes_of_bonds_with_those_moves": {"H#1–Si#3": 0.35, "H#1–Si#4": -0.35, "H#1–N#5": -0.18, "H#1–N#6": 0.17}}], "light_atoms_in_r²SCAN": [{"atom": "H#1", "neighbours_Å": {"Ti#2": 1.733, "Si#3": 1.781, "Si#4": 1.784, "N#5": 2.055, "N#6": 2.062, "N#7": 2.124}, "principal_axes": [{"axis": "0.01 -1.00 0.09", "force_constant_eV/Å²": 10.7, "own_wavenumber_cm⁻¹": 1696, "quartiles_cm⁻¹": [1720, 1720, 1720]}, {"axis": "-0.01 0.09 1.00", "force_constant_eV/Å²": 9.68, "own_wavenumber_cm⁻¹": 1616, "quartiles_cm⁻¹": [1650, 1650, 1650]}, {"axis": "1.00 0.01 0.01", "force_constant_eV/Å²": 6.77, "own_wavenumber_cm⁻¹": 1351, "quartiles_cm⁻¹": [1380, 1380, 1380]}], "harmonic_zero_point_energy_saved_by_D_meV": 84}], "bonds_by_method_Å": {"H#1–Ti#2": {"r²SCAN": 1.733, "HSE06": 1.726, "PBEsol": 1.741, "RPBE": 1.743}}, "host_crystal": {"primitive_cell_Å": ["0.0000 0.0000 -2.9061", "3.8027 -6.5865 0.0000", "-7.6055 0.0000 0.0000"], "supercell_matrices": {"84 sites": [[2, 1, 0], [2, -1, -1], [-2, 0, -1]]}}, "run_times": ["r²SCAN relaxation, force constants and local modes, in VASP, in the small cell (85 atoms): 4,204 s on 16 vCPUs (AMD EPYC).", "HSE06 relaxation and displacements, in VASP, in the small cell (85 atoms): 1,858 s on 16 vCPUs (AMD EPYC).", "PBEsol relaxation and displacements, in VASP, in the small cell (85 atoms): 196 s on 16 vCPUs (Intel Xeon).", "RPBE relaxation and displacements, in VASP, in the small cell (85 atoms): 320 s on 16 vCPUs (AMD EPYC).", "r²SCAN single point at another spin, in VASP, in the small cell (85 atoms): 162 s on 16 vCPUs (AMD EPYC)."]}